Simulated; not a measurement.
{"material": "Pm-3m FeCo(110) on Pnma BaH₂(100)", "family": "metals on semiconductors and insulators", "design": {"substrate": "BaH2", "film": "FeCo", "fit": 1}, "method": "One abrupt interface between two stoichiometric slabs in vacuum, at 0 K, with the film strained to the substrate. Indices are on the axes of each space group's standard setting. Each crystal was relaxed beforehand in r²SCAN+rVV10 in VASP. The learned potential PET-MAD ranked its faces and endings, and with D3 chose the arrangement, and but for magnetic metals and some other magnets set the film's thinning and inner displacements and each slab's far face, which DFT holds as they are. r²SCAN+rVV10 in our DFT code (PAW, 480 eV, dipole correction) relaxed up to 6 Å on each side of the interface, and the same atoms of each slab alone, for up to three pairs of endings. The values are those of the pair with the highest work of separation less the cost of its two cuts, which is the potential's less what the bare slabs gain in DFT. Band edges are those of the unstrained bulk crystals in HSE06, plus any spin–orbit shift from r²SCAN in VASP, lined up by the atoms' potentials in each slab's middle, and followed to the interface along any field there.", "check_against_measurements": {"summary": "The barriers were compared with published measurements on 249 pairs, whatever face was measured and with a pair's two barriers related by its measured gap, and were 0.45 eV off for electrons and 0.53 for holes (root mean square), with the largest misses on wide gaps. Their differences between two substrates under one metal beat predicting none, though for electrons only narrowly without the gaps of over 5 eV, but those between two metals on one substrate didn't: they were 0.44 eV off against 0.38, though 70% of those measured at 0.2 eV or more had the right sign. The works were compared with those of 62 pairs, mostly from liquid drops on ceramics or glass and then raised by 28% (the median by which the solid metals' calculated surface energies exceed their liquids' measured surface tensions), and were 0.76 J/m² too high on average, most of all on nitrides, SiC and diamond, and their differences were worse than predicting none (1.04 against 0.54 J/m²). The dipole is unchecked. Where two metals' barriers were calculated to differ by 0.65 eV or more, the measured difference was typically a third of that, so a ranking of metals is the calculation's, and may not hold in real contacts. The 25 electron barriers that were calculated at 0.6 eV or less, with 1.5 eV or more for holes, were 0.5 eV too low on average. About a fifth of the library was added after this comparison: most of its magnets, ordered alloys and semimetals, every crystal of over 24 atoms, and those with Pr, Nd or a noble gas. Eleven electron barriers with those metals, seven of them Cr's, were then 0.77 eV off, or 0.43 without Cr on BN, which was 2.2 eV too low. Three more were stopped unfinished.", "properties": {"electron barrier": {"bar": "missed, with an error in a change of substrate of 0.63 eV, against a bar of 0.40 and 1.31 for predicting no change", "least_change_taken_as_resolved": "0.65 eV"}, "hole barrier": {"bar": "missed, with an error in a change of substrate of 0.80 eV, against a bar of 0.40 and 1.71 for predicting no change", "least_change_taken_as_resolved": "0.8 eV"}}, "failed": {"a barrier's change between two metals on one substrate": "an error of 0.44 eV, against a bar of 0.40 and 0.38 for predicting no change", "work of separation": "an error in a change of 1.04 J/m², against a bar of 0.45 and 0.54 for predicting no change"}}, "known_limit": "Against measurements of liquid metals on crystals with a gap, this method's works of separation did worse than predicting no change. They are those of ideal, clean faces, and can be many times the measured ones, above all on diamond, SiC and nitrides.", "warnings": ["Nothing tests how far the two crystals would react in time, or whether this interface could be grown. Other faces, endings or oxygen contents can give very different values."], "substrate": {"formula": "BaH2", "space_group": "Pnma", "lattice_lengths_A": [6.746, 4.127, 7.827], "face": "(100)", "cells_in_the_ending": 1, "outer_planes_before_relaxing": "H, H at 0.8 Å, Ba₂ at 1.5 Å, H at 2.2 Å", "on_the_relaxed_bare_face": "each element's outermost atom lies at a depth of 0.0 Å for H and 0.9 Å for Ba", "hse06_gap_eV": 3.88, "r2scan_rvv10_gap_without_spin_orbit_coupling_eV": 3.29, "spin_orbit_coupling_included": true, "bare_ionisation_energy_eV": 5.57, "bare_electron_affinity_eV": 1.69}, "film": {"formula": "FeCo", "space_group": "Pm-3m", "lattice_lengths_A": [2.828, 2.828, 2.828], "face": "(110)", "cells_in_the_ending": 1, "outer_planes_before_relaxing": "FeCo, FeCo at 2.0 Å", "on_the_relaxed_bare_face": "each element's outermost atom lies at a depth of 0.0 Å for Fe and 0.1 Å for Co", "note": "The lattice lengths are the unstrained crystal's, and the bare levels the strained film's.", "bare_work_function_eV": 5.11}, "fit": "6 cells of FeCo(110) on 2 of BaH₂(100), with [1-10] along [001], in 64.6 Å² and 144 atoms; the film is strained by −2.1% and −2.7% in the plane and +2.7% along its normal", "values": {"electron_barrier_eV": 1.21, "hole_barrier_eV": 2.67, "work_of_separation_J_per_m2": 1.82, "shortest_distance_across_A": 1.68, "interface_dipole_eV": 2.21}, "standard_errors": {}, "definitions": {"electron_barrier_eV": "The substrate's conduction edge less the Fermi level.", "hole_barrier_eV": "The Fermi level less the substrate's valence edge.", "work_of_separation_J_per_m2": "The energy to part the interface into two relaxed slabs, with the film still strained.", "shortest_distance_across_A": "The shortest distance between an atom of the substrate and one of the film.", "interface_dipole_eV": "How far joining raises the film's levels against the substrate's, from where a common vacuum level puts them."}, "search": ["the learned potential PET-MAD, with D3's dispersion, relaxed 32 placings, and has a work of separation of 1.82 J/m² for this one", "BaH₂ ends, before relaxing and in one cell of its face, in H, H at 0.8 Å, Ba₂ at 1.5 Å, H at 2.2 Å", "FeCo ends, before relaxing and in one cell of its face, in FeCo, FeCo at 2.0 Å", "the potential has no spin, and was given Cr in place of Fe and Ni in place of Co", "in the search, ferromagnetic FeCo kept its bulk's structure throughout"], "other_endings": [], "bonding": "shortest distance across 1.68 Å (Fe–H, the film's atom first); contacts within 1.17 times their covalent radii and 0.7 Å of both atoms' shortest: Fe–H 3.1 per nm² at 1.68–1.72 Å, Co–H 3.1 per nm² at 1.72–1.73 Å, Co–Ba 7.7 per nm² at 3.05–3.38 Å", "structure": {"cell_A": [[0.0, 7.827, 0.0], [-8.255, 0.0, 0.0], [0.0, 0.0, 44.8]], "symbols": "H H Ba Ba H H H H Ba Ba H H H H Ba Ba H H H H Ba Ba H H H H Ba Ba H H H H Ba Ba H H H H Ba Ba H H H H Ba Ba H H H H Ba Ba H H H H Ba Ba H H H H Ba Ba H H H H Ba Ba H H Fe Co Fe Co Fe Co Fe Co Fe Co Fe Co Fe Co Fe Co Fe Co Fe Co Fe Co Fe Co Fe Co Fe Co Fe Co Fe Co Fe Co Fe Co Fe Co Fe Co Fe Co Fe Co Fe Co Fe Co Fe Co Fe Co Fe Co Fe Co Fe Co Fe Co Fe Co Fe Co Fe Co Fe Co Fe Co Fe Co", "substrate_atoms": 72, "positions_from_the_learned_potential_A": [[-1.03, 5.33, 6.8], [-1.03, 0.62, 7.14], [-3.09, 6.83, 7.73], [-1.03, 3.04, 8.07], [-3.09, 4.38, 8.71], [-3.09, 1.41, 9.37], [-1.03, 6.38, 9.85], [-1.03, 3.36, 10.65], [-3.09, 4.82, 11.28], [-1.03, 0.87, 11.37], [-3.1, 7.28, 12.05], [-3.1, 2.49, 12.83], [-1.03, 5.34, 13.23], [-1.03, 0.55, 14.01], [-3.1, 6.93, 14.65], [-1.03, 3.02, 14.78], [-3.1, 4.46, 15.42], [-3.1, 1.43, 16.2], [-1.03, 6.4, 16.6], [-1.03, 3.36, 17.38], [-3.1, 4.81, 18.02], [-1.03, 0.89, 18.16], [-3.1, 7.28, 18.79], [-3.1, 2.49, 19.58], [-1.03, 5.34, 19.97], [-1.03, 0.55, 20.76], [-3.1, 6.93, 21.41], [-1.03, 3.02, 21.5], [-3.1, 4.45, 22.14], [-3.1, 1.37, 23.06], [-1.03, 6.47, 23.41], [-1.04, 3.41, 24.05], [-3.09, 4.78, 24.82], [-0.94, 0.97, 24.91], [-3.12, 7.33, 26.57], [-3.11, 2.32, 26.57], [-5.15, 5.33, 6.8], [-5.15, 0.62, 7.14], [-7.22, 6.83, 7.73], [-5.16, 3.04, 8.07], [-7.22, 4.38, 8.71], [-7.22, 1.41, 9.37], [-5.16, 6.38, 9.85], [-5.16, 3.36, 10.65], [-7.22, 4.82, 11.28], [-5.16, 0.87, 11.37], [-7.22, 7.28, 12.05], [-7.22, 2.49, 12.83], [-5.16, 5.34, 13.23], [-5.16, 0.55, 14.01], [-7.22, 6.93, 14.65], [-5.16, 3.02, 14.78], [-7.22, 4.46, 15.42], [-7.22, 1.43, 16.2], [-5.16, 6.4, 16.6], [-5.16, 3.36, 17.38], [-7.22, 4.81, 18.02], [-5.16, 0.89, 18.16], [-7.22, 7.28, 18.79], [-7.22, 2.49, 19.58], [-5.16, 5.34, 19.97], [-5.16, 0.55, 20.76], [-7.23, 6.92, 21.38], [-5.16, 3.02, 21.5], [-7.23, 4.45, 22.12], [-7.23, 1.39, 22.96], [-5.16, 6.47, 23.4], [-5.15, 3.4, 24.05], [-7.22, 4.8, 24.81], [-5.27, 0.96, 24.91], [-7.24, 7.09, 26.06], [-7.24, 2.56, 26.07], [-4.49, 0.91, 38.0], [-5.87, 6.78, 38.0], [-4.49, 6.78, 35.95], [-5.87, 0.91, 35.95], [-4.49, 0.91, 33.9], [-5.87, 6.78, 33.9], [-4.49, 6.78, 31.84], [-5.87, 0.91, 31.84], [-4.49, 0.91, 29.79], [-5.87, 6.78, 29.79], [-4.49, 6.78, 27.74], [-5.87, 0.91, 27.74], [-4.49, 4.82, 38.0], [-5.87, 2.87, 38.0], [-4.49, 2.87, 35.95], [-5.87, 4.82, 35.95], [-4.49, 4.82, 33.9], [-5.87, 2.87, 33.9], [-4.49, 2.87, 31.84], [-5.87, 4.82, 31.84], [-4.49, 4.82, 29.79], [-5.87, 2.87, 29.79], [-4.49, 2.87, 27.74], [-5.87, 4.82, 27.74], [-7.24, 0.91, 38.0], [-0.36, 6.78, 38.0], [-7.24, 6.78, 35.95], [-0.36, 0.91, 35.95], [-7.24, 0.91, 33.9], [-0.36, 6.78, 33.9], [-7.24, 6.78, 31.84], [-0.36, 0.91, 31.84], [-7.24, 0.91, 29.79], [-0.36, 6.78, 29.79], [-7.24, 6.78, 27.74], [-0.36, 0.91, 27.74], [-7.24, 4.82, 38.0], [-0.36, 2.87, 38.0], [-7.24, 2.87, 35.95], [-0.36, 4.82, 35.95], [-7.24, 4.82, 33.9], [-0.36, 2.87, 33.9], [-7.24, 2.87, 31.84], [-0.36, 4.82, 31.84], [-7.24, 4.82, 29.79], [-0.36, 2.87, 29.79], [-7.24, 2.87, 27.74], [-0.36, 4.82, 27.74], [-1.74, 0.91, 38.0], [-3.12, 6.78, 38.0], [-1.74, 6.78, 35.95], [-3.12, 0.91, 35.95], [-1.74, 0.91, 33.9], [-3.12, 6.78, 33.9], [-1.74, 6.78, 31.84], [-3.12, 0.91, 31.84], [-1.74, 0.91, 29.79], [-3.12, 6.78, 29.79], [-1.74, 6.78, 27.74], [-3.12, 0.91, 27.74], [-1.74, 4.82, 38.0], [-3.12, 2.87, 38.0], [-1.74, 2.87, 35.95], [-3.12, 4.82, 35.95], [-1.74, 4.82, 33.9], [-3.12, 2.87, 33.9], [-1.74, 2.87, 31.84], [-3.12, 4.82, 31.84], [-1.74, 4.82, 29.79], [-3.12, 2.87, 29.79], [-1.74, 2.87, 27.74], [-3.12, 4.82, 27.74]], "relaxed_positions_A": [[-1.03, 5.33, 6.8], [-1.03, 0.62, 7.14], [-3.09, 6.83, 7.73], [-1.03, 3.04, 8.07], [-3.09, 4.38, 8.71], [-3.09, 1.41, 9.37], [-1.03, 6.38, 9.85], [-1.03, 3.36, 10.65], [-3.09, 4.82, 11.28], [-1.03, 0.87, 11.37], [-3.1, 7.28, 12.05], [-3.1, 2.49, 12.83], [-1.03, 5.34, 13.23], [-1.03, 0.55, 14.01], [-3.1, 6.93, 14.65], [-1.03, 3.02, 14.78], [-3.1, 4.46, 15.42], [-3.1, 1.43, 16.2], [-1.03, 6.4, 16.6], [-1.03, 3.36, 17.38], [-3.1, 4.81, 18.02], [-1.03, 0.89, 18.16], [-3.1, 7.28, 18.79], [-3.1, 2.49, 19.58], [-1.03, 5.34, 19.97], [-1.03, 0.55, 20.76], [-3.1, 6.94, 21.39], [-1.04, 3.02, 21.52], [-3.1, 4.47, 22.12], [-3.1, 1.37, 23.06], [-1.09, 6.44, 23.42], [-1.08, 3.4, 24.07], [-3.09, 4.83, 24.79], [-0.95, 0.96, 24.91], [-3.11, 7.49, 26.55], [-3.11, 2.22, 26.56], [-5.15, 5.33, 6.8], [-5.15, 0.62, 7.14], [-7.22, 6.83, 7.73], [-5.16, 3.04, 8.07], [-7.22, 4.38, 8.71], [-7.22, 1.41, 9.37], [-5.16, 6.38, 9.85], [-5.16, 3.36, 10.65], [-7.22, 4.82, 11.28], [-5.16, 0.87, 11.37], [-7.22, 7.28, 12.05], [-7.22, 2.49, 12.83], [-5.16, 5.34, 13.23], [-5.16, 0.55, 14.01], [-7.22, 6.93, 14.65], [-5.16, 3.02, 14.78], [-7.22, 4.46, 15.42], [-7.22, 1.43, 16.2], [-5.16, 6.4, 16.6], [-5.16, 3.36, 17.38], [-7.22, 4.81, 18.02], [-5.16, 0.89, 18.16], [-7.22, 7.28, 18.79], [-7.22, 2.49, 19.58], [-5.16, 5.34, 19.97], [-5.16, 0.55, 20.76], [-7.22, 6.94, 21.38], [-5.15, 3.02, 21.52], [-7.22, 4.47, 22.07], [-7.23, 1.41, 22.96], [-5.11, 6.44, 23.42], [-5.11, 3.4, 24.07], [-7.22, 4.8, 24.75], [-5.25, 0.95, 24.91], [-7.23, 7.17, 25.84], [-7.23, 2.5, 25.92], [-4.49, 0.94, 37.92], [-5.86, 6.81, 37.92], [-4.49, 6.81, 35.87], [-5.86, 0.94, 35.87], [-4.49, 0.94, 33.82], [-5.86, 6.81, 33.82], [-4.49, 6.81, 31.79], [-5.86, 0.94, 31.8], [-4.48, 0.94, 29.76], [-5.87, 6.81, 29.76], [-4.5, 6.79, 27.72], [-5.87, 0.94, 27.91], [-4.49, 4.86, 37.92], [-5.86, 2.9, 37.92], [-4.49, 2.9, 35.87], [-5.86, 4.86, 35.87], [-4.49, 4.86, 33.82], [-5.86, 2.9, 33.82], [-4.49, 2.9, 31.79], [-5.87, 4.86, 31.8], [-4.5, 4.86, 29.78], [-5.87, 2.9, 29.76], [-4.5, 2.92, 27.72], [-5.85, 4.86, 27.83], [-7.24, 0.94, 37.92], [-0.36, 6.81, 37.92], [-7.24, 6.81, 35.87], [-0.36, 0.94, 35.87], [-7.24, 0.94, 33.82], [-0.36, 6.81, 33.82], [-7.24, 6.81, 31.79], [-0.36, 0.94, 31.8], [-7.24, 0.94, 29.79], [-0.35, 6.81, 29.76], [-7.24, 6.84, 27.52], [-0.35, 0.94, 27.91], [-7.24, 4.86, 37.92], [-0.36, 2.9, 37.92], [-7.24, 2.9, 35.87], [-0.36, 4.86, 35.87], [-7.24, 4.86, 33.82], [-0.36, 2.9, 33.82], [-7.24, 2.9, 31.79], [-0.36, 4.86, 31.8], [-7.24, 4.86, 29.74], [-0.35, 2.9, 29.76], [-7.24, 2.87, 27.56], [-0.37, 4.86, 27.83], [-1.74, 0.94, 37.92], [-3.11, 6.81, 37.92], [-1.74, 6.81, 35.87], [-3.11, 0.94, 35.87], [-1.74, 0.94, 33.82], [-3.11, 6.81, 33.82], [-1.73, 6.81, 31.79], [-3.11, 0.94, 31.8], [-1.74, 0.94, 29.76], [-3.11, 6.82, 29.78], [-1.72, 6.79, 27.72], [-3.11, 0.94, 27.7], [-1.74, 4.86, 37.92], [-3.11, 2.9, 37.92], [-1.74, 2.9, 35.87], [-3.11, 4.86, 35.87], [-1.74, 4.86, 33.82], [-3.11, 2.9, 33.82], [-1.73, 2.9, 31.79], [-3.11, 4.86, 31.8], [-1.72, 4.86, 29.78], [-3.11, 2.89, 29.78], [-1.72, 2.92, 27.72], [-3.11, 4.86, 27.9]], "largest_force_eV_per_A": 0.043}, "run_times": ["structure search with the learned potential PET-MAD and D3 (144 atoms): 170 s on 16 vCPUs (AMD EPYC).", "r²SCAN+rVV10 potentials and edges of a bulk crystal in our DFT code (12 atoms): 6 s on 16 vCPUs (AMD EPYC).", "HSE06 band edges of a bulk crystal in our DFT code (12 atoms): 14 s on 16 vCPUs (Intel Xeon).", "r²SCAN+rVV10 relaxation of a slab in our DFT code, 3 runs (72 to 144 atoms): 27 to 1,304 s each on 16 vCPUs (AMD EPYC).", "r²SCAN+rVV10 single point of a slab in our DFT code, 3 runs (72 to 144 atoms): 40 to 841 s each on 16 vCPUs (AMD EPYC, Intel Xeon)."]}